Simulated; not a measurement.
{"series": "Adsorption of OH on TiN(111), beyond DFT", "what_changes": "how the surface is ended", "about": "These values are gathered from the members' own records, and the series may have further members that aren't given here. A pair of members is compared in the methods that have both. The methods disagree on it if two put it in opposite orders, each by more than any stated margin, and it's otherwise too close to tell if one is within that margin. Signs are counted likewise. A percentage is null where the mean size is within the margin. Agreement between methods doesn't show that they're right.", "quantities": [{"quantity": "adsorption energy, in eV", "methods_and_checks": ["Plane-wave PAW DFT, with one adsorbate in a periodic slab's cell. A learned potential proposed the poses, r²SCAN+rVV10 relaxed the best, and the other functionals took its lowest structure, which they relaxed again on metals and left as it was elsewhere, so another form may be lower in them. Each value is for the lowest structure found in which the adsorbate stays whole, counted from the clean slab and the free adsorbate, and is negative for binding. A member that reacted in every start, or in effect in its lowest structure, is missing. Reactions weren't searched for and no barrier was calculated, so a member with no remark on a lower product may be only metastable too. Members can also differ in their cell, as each one's coverage shows, and unlike surfaces in their slab's thickness and in how fully they're ended. The methods beyond DFT are single points on r²SCAN+rVV10's structures. The RPA takes the whole slab and PBEsol's orbitals, and rSE adds renormalised single excitations. A CCSD(T)-corrected value is RPA+rSE's on the slab, or failing that r²SCAN+rVV10's, plus CCSD(T)'s difference from it on a capped cluster."], "members": [{"member": "TiN(111), with a full layer of NH in the places of the next N", "note": "1.1 per nm²; O bonded to the surface's Ti at 1.82 Å, with 3 Ti–N bonds of the slab opened; in r²SCAN+rVV10 its class is unchecked against measurements; in RPA its class is unchecked against measurements", "RPA": -2.44, "r²SCAN+rVV10": -2.94, "rev-vdW-DF2": -2.91, "vdW-DF2": -3.42, "RPBE": -2.85}, {"member": "TiN(111), with a full layer of O in the places of the next N", "note": "1.1 per nm²; O bonded to the surface's Ti at 1.78 Å, with 3 Ti–N bonds of the slab opened; in r²SCAN+rVV10 its class is unchecked against measurements; in RPA its class is unchecked against measurements", "RPA": -3.38, "r²SCAN+rVV10": -3.87, "rev-vdW-DF2": -3.87, "vdW-DF2": -4.42, "RPBE": -3.78}, {"member": "TiN(111), with a full layer of O in the places of the next N, and H on one O in three", "note": "1.1 per nm²; O bonded to the surface's Ti at 1.81 Å, with 3 Ti–N bonds of the slab opened; the search also met a lower product of a reaction, at -3.80 eV in r²SCAN+rVV10; in r²SCAN+rVV10 its class is unchecked against measurements; in RPA its class is unchecked against measurements", "RPA": -2.55, "r²SCAN+rVV10": -3.04, "rev-vdW-DF2": -3.09, "vdW-DF2": -3.63, "RPBE": -3.05}], "agreement": {"margin": 0.05, "all methods": {"on_each_member's_sign": {"agree": 3, "disagree": 0}, "on_each_pair's_order": {"agree": 3, "disagree": 0}}, "r²SCAN+rVV10 against RPA": {"on_each_member's_sign": {"agree": 3, "disagree": 0}, "on_each_pair's_order": {"agree": 3, "disagree": 0}, "mean_difference": -0.493, "mean_absolute_difference_as_percent_of_the_mean_size": 17.7, "mean_absolute_difference_in_changes_between_members_as_percent_of_their_mean_size": 1.1}, "rev-vdW-DF2 against RPA": {"on_each_member's_sign": {"agree": 3, "disagree": 0}, "on_each_pair's_order": {"agree": 3, "disagree": 0}, "mean_difference": -0.5, "mean_absolute_difference_as_percent_of_the_mean_size": 17.9, "mean_absolute_difference_in_changes_between_members_as_percent_of_their_mean_size": 7.4}, "vdW-DF2 against RPA": {"on_each_member's_sign": {"agree": 3, "disagree": 0}, "on_each_pair's_order": {"agree": 3, "disagree": 0}, "mean_difference": -1.03, "mean_absolute_difference_as_percent_of_the_mean_size": 37.0, "mean_absolute_difference_in_changes_between_members_as_percent_of_their_mean_size": 10.6}, "RPBE against RPA": {"on_each_member's_sign": {"agree": 3, "disagree": 0}, "on_each_pair's_order": {"agree": 3, "disagree": 0}, "mean_difference": -0.437, "mean_absolute_difference_as_percent_of_the_mean_size": 15.7, "mean_absolute_difference_in_changes_between_members_as_percent_of_their_mean_size": 10.6}}}]}